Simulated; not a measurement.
{"subject": "Segregation of F to the Σ17 (530)[001] symmetric tilt boundary of Mo (bcc)", "series": ["Guests at the Σ17 (530)[001] symmetric tilt boundary of Mo (bcc), in which the guest changes", "F at the grain boundaries of Mo (bcc), in which the boundary changes", "F at the Σ17 (530)[001] symmetric tilt boundary of bcc metals, in which the host changes"], "method": "Plane-wave PAW r²SCAN, at a cutoff of 570 eV, with no spin–orbit coupling, zero-point energy or entropy. The periodic cell has 144 sites and one guest for every 0.87 nm² of the boundary, 9.5 Å from its images. Its size is fixed, and its second boundary, whose atoms are held, is 13.2 Å away. The learned potential PET-MAD proposed forms at the boundary from 62 starts. r²SCAN relaxed 7 of those forms, mostly the likeliest to be lowest. The perfect crystal, in a cell of 128 sites, was searched likewise. The starts had the guest both on sites and in holes, and an atom that it replaces goes to the perfect crystal. A guest beside a vacancy wasn't tried, and a large one may lie lower there. Relaxations ran to 0.015 eV/Å, looser than the program's default, on 4 k-points with a Gaussian smearing of 0.25 eV. Each energy is a single point on 25 k-points, at a smearing of 0.15 eV, with a search for lower electronic states, extrapolated to no smearing. In those the program solves a few k-points and interpolates to the rest, which isn't its default, and the search's trials take a coarser mesh. The other cells' meshes are about as dense. The other methods are such single points on r²SCAN's lowest structures, scaled to their own volume of Mo: PBEsol (510 eV, lengths × 0.9932) and RPBE (510 eV, lengths × 1.008). Neighbours are an element's atoms up to 1.25 times as far as its nearest. A segregation energy is a form's energy less that of the guest's lowest form in the perfect crystal, so a negative one means that the boundary binds it. Whether the guest would dissolve or precipitate isn't tested.", "known_errors": "In our tests on 14 cases in metals, twice the area moved the lowest segregation energy by 0.04 eV on average (6% of the mean size, and at most 0.20 eV), and the change in the work of separation by 0.05 eV on average (5% of the mean size, and at most 0.39 eV). Harder searches on other potentials found a form over 0.05 eV lower, in the bulk or at the boundary, in none of 40 random cases, and on the faces in 1 of 40.", "lab_check": "This sort missed its lab check, of segregation energies in metals. Differences between guests' enthalpies in one metal were off by 0.43 eV, or 139% of their measured size. The median of three of our higher-energy boundaries stood for a polycrystal. Ours is the lowest site's energy at 0 K, while a measurement is made hot, and averages over many sites.", "clean_boundary": {"method": "r²SCAN", "crystal": "bcc", "sigma": 17, "disorientation_deg": 28.07, "energy_J_m2": 2.053, "excess_volume_A": 0.22, "work_of_separation_J_m2": 4.55, "roomiest_hole_radius_A": 2.0, "roomiest_hole_radius_in_the_bulk_A": 1.76, "repeat_in_coincidence_cells": 1, "found_by": "A search of 2,924 trials on interatomic potentials, ranked by the learned PET-MAD, varied the grains' slide, the boundary's number of atoms and its repeat, at the crystal's composition. r²SCAN relaxed the lowest candidates, and this is the lowest of those that ended soundly, or the simplest that ties with it."}, "in_the_perfect_crystal": [{"form": "in place of Mo", "r²SCAN": {"site_without_the_guest": {"neighbours": "14 Mo at a mean 2.91 Å", "Voronoi_volume_A3": 15.6}, "guest_off_that_site_A": 1.08, "guest_to_neighbours_A": {"Mo": [2.16, 2.32, 2.32, 2.33, 2.33]}, "guest_Voronoi_volume_A3": 14.8, "largest_move_of_the_host_A": 0.09, "guest_Bader_charge_e": -0.79}}, {"form": "interstitial", "r²SCAN": {"nearest_site_of_the_clean_cell_A": 1.76, "guest_to_neighbours_A": {"Mo": [2.03, 2.03, 2.03, 2.03]}, "guest_Voronoi_volume_A3": 11.0, "largest_move_of_the_host_A": 0.28, "guest_Bader_charge_e": -0.82, "above_the_lowest_eV": 0.34}}], "at_the_boundary": [{"form": "interstitial, on the plane", "such_places_per_nm2": 6.91, "r²SCAN": {"nearest_site_of_the_clean_cell_A": 1.77, "guest_to_neighbours_A": {"Mo": [2.1, 2.21, 2.22, 2.26, 2.38]}, "guest_Voronoi_volume_A3": 12.6, "largest_move_of_the_host_A": 0.41, "guest_Bader_charge_e": -0.82, "segregation_energy_eV": -2.38}}, {"form": "in place of Mo, 0.6 Å from the plane", "such_places_per_nm2": 6.91, "r²SCAN": {"site_without_the_guest": {"neighbours": "8 Mo at a mean 2.73 Å", "Voronoi_volume_A3": 15.9}, "guest_off_that_site_A": 0.9, "guest_to_neighbours_A": {"Mo": [2.2, 2.22, 2.31, 2.37]}, "guest_Voronoi_volume_A3": 15.2, "largest_move_of_the_host_A": 0.28, "guest_Bader_charge_e": -0.81, "segregation_energy_eV": -2.35}}, {"form": "interstitial, 0.9 Å from the plane", "such_places_per_nm2": 6.91, "r²SCAN": {"nearest_site_of_the_clean_cell_A": 1.44, "guest_to_neighbours_A": {"Mo": [2.15, 2.16, 2.16, 2.29, 2.61]}, "guest_Voronoi_volume_A3": 13.7, "largest_move_of_the_host_A": 0.84, "guest_Bader_charge_e": -0.81, "segregation_energy_eV": -2.31}}, {"form": "interstitial, 1.1 Å from the plane", "such_places_per_nm2": 6.91, "r²SCAN": {"nearest_site_of_the_clean_cell_A": 1.81, "guest_to_neighbours_A": {"Mo": [2.1, 2.22, 2.24, 2.25, 2.26]}, "guest_Voronoi_volume_A3": 12.4, "largest_move_of_the_host_A": 0.46, "guest_Bader_charge_e": -0.82, "segregation_energy_eV": -2.28}}, {"form": "interstitial, on the plane", "such_places_per_nm2": 6.91, "r²SCAN": {"nearest_site_of_the_clean_cell_A": 1.67, "guest_to_neighbours_A": {"Mo": [2.1, 2.15, 2.16, 2.24]}, "guest_Voronoi_volume_A3": 12.9, "largest_move_of_the_host_A": 0.51, "guest_Bader_charge_e": -0.82, "segregation_energy_eV": -2.22}}, {"form": "interstitial, 0.9 Å from the plane", "such_places_per_nm2": 6.91, "r²SCAN": {"nearest_site_of_the_clean_cell_A": 1.65, "guest_to_neighbours_A": {"Mo": [2.11, 2.13, 2.15, 2.2]}, "guest_Voronoi_volume_A3": 12.6, "largest_move_of_the_host_A": 0.52, "guest_Bader_charge_e": -0.81, "segregation_energy_eV": -2.06}}], "lowest_form": {"segregation_energy_eV": {"r²SCAN": -2.38, "PBEsol": -2.21, "RPBE": -2.07}, "agreement": "The methods agree on the sign. In r²SCAN, PBEsol and RPBE the boundary binds the guest. They span 0.31 eV, or 13% of the largest."}, "cohesion": {"method": "The cell is parted at the weakest cut that was found for the clean boundary (others may be as weak) by 13 Å of vacuum, with a dipole correction, and relaxed. The change in the work of separation is the guest's energy on the faces less that in its lowest form at the boundary (Rice and Wang's measure), so a positive one strengthens it and a negative one embrittles it. This is ideal brittle parting, with no plasticity, and it matters only as far as the guest gathers there. r²SCAN relaxed 6 of the potential's forms on the faces.", "lab_check": "This sort passed its lab check, of the sign of a guest's effect on cohesion in metals. Most of those measurements are loose, and the size of the change is unchecked.", "with_the_guest_in_its_lowest_form_on_or_just_under_either_face": {"form": "added, 1.5 Å beyond the outermost plane of a face", "r²SCAN": {"guest_to_neighbours_A": {"Mo": [2.13, 2.13]}, "largest_move_of_the_host_A": 0.13, "guest_Bader_charge_e": -0.74, "change_in_work_function_eV": 0.23, "segregation_energy_eV": -5.65}, "change_in_work_of_separation_eV_per_guest": {"r²SCAN": -3.27, "PBEsol": -3.39, "RPBE": -3.49}, "at_this_coverage": {"r²SCAN": {"J_m2": -0.6, "percent_of_the_clean_work": -13.3}}, "agreement": "The methods agree on the sign. In r²SCAN, PBEsol and RPBE it lowers the work of separation of the boundary. They span 0.22 eV, or 6% of the largest."}, "with_the_guest_left_where_that_cut_finds_it": {"form": "added, 0.8 Å beyond the outermost plane of a face", "r²SCAN": {"guest_to_neighbours_A": {"Mo": [2.17, 2.25, 2.25]}, "largest_move_of_the_host_A": 0.39, "guest_Bader_charge_e": -0.76, "change_in_work_function_eV": -0.09, "segregation_energy_eV": -5.44}, "change_in_work_of_separation_eV_per_guest": {"r²SCAN": -3.06, "PBEsol": -3.13, "RPBE": -3.17}, "at_this_coverage": {"r²SCAN": {"J_m2": -0.56, "percent_of_the_clean_work": -12.4}}, "agreement": "The methods agree on the sign. In r²SCAN, PBEsol and RPBE it lowers the work of this parting, which isn't the easiest. They span 0.11 eV, or 3% of the largest."}}, "structure": {"about": "The lowest form at the boundary, relaxed in r²SCAN, in Å, from the guest outwards. The boundary is normal to z.", "cell": [[9.452, 0.0, 0.0], [4.726, 9.186, 0.0], [0.0, 0.0, 26.369]], "atoms": "F 0.00 0.00 0.00; Mo 1.85 0.70 0.72; Mo 0.75 -2.00 -0.57; Mo -1.91 0.67 0.91; Mo 0.37 0.76 -2.10; Mo -0.56 -1.67 1.59; Mo -0.09 2.90 0.58; Mo -2.43 -1.84 -0.56; Mo -1.06 -1.42 -2.66; Mo -0.30 1.09 3.10; Mo -2.79 0.75 -1.94; Mo -1.26 2.87 -1.58; Mo 2.68 -1.66 1.63; Mo 2.12 -1.41 -2.62; Mo 1.88 2.90 -1.61; Mo 1.19 -1.06 3.64; Mo 3.51 0.77 -1.96; Mo -0.80 -4.03 -0.72; Mo 3.08 2.85 0.53; Mo -1.96 -1.07 3.66; Mo -3.65 -1.65 1.59; Mo -3.25 2.82 0.56; Mo 2.88 1.07 3.06; Mo 1.29 3.25 2.63; Mo 1.13 -3.79 1.98; Mo -1.13 1.28 -4.19; Mo -1.87 3.28 2.63; Mo -2.02 -3.76 1.96; Mo 2.37 -4.04 -0.63; Mo 4.67 0.55 0.63; Mo 0.52 -3.60 -3.08; Mo -3.47 1.07 3.10; Mo 2.01 1.28 -4.19; Mo 0.47 -0.87 -4.75; Mo 0.43 3.49 -3.66; Mo -4.20 -1.39 -2.61; Mo -0.37 -3.25 4.18; Mo -2.63 -3.59 -3.07; Mo -2.69 -0.86 -4.73; Mo 1.24 1.61 5.27; Mo -3.97 -4.01 -0.69; Mo -2.71 3.48 -3.65; Mo -1.90 1.61 5.26; Mo -0.34 -0.54 5.80; Mo -5.59 -1.82 -0.53; Mo 2.78 -3.25 4.20; Mo 3.62 -0.86 -4.72; Mo 5.04 2.90 -1.61; Mo -0.34 3.79 4.73; Mo 4.45 3.27 2.62; Mo -1.11 -3.03 -5.27; Mo 3.58 3.48 -3.66; Mo -5.09 -1.07 3.67; Mo -3.52 -3.25 4.19; Mo 2.05 -3.03 -5.26; Mo 2.80 -0.54 5.80; Mo 0.45 1.85 -6.33; Mo 2.82 3.78 4.73; Mo -5.17 -3.79 1.96; Mo 5.17 1.29 -4.18; Mo -3.50 -0.55 5.82; Mo -1.12 -0.31 -6.89; Mo 1.23 -2.70 6.33; Mo 4.40 1.61 5.27; Mo -2.70 1.85 -6.33; Mo -1.12 4.01 -5.80; Mo -1.92 -2.71 6.33; Mo 2.04 -0.31 -6.89; Mo 2.03 4.01 -5.80; Mo -4.26 -3.02 -5.26; Mo -5.77 -3.59 -3.06; Mo 3.61 1.85 -6.33; Mo -0.34 2.15 7.41; Mo 0.46 -2.48 -7.42; Mo 1.23 -0.01 7.97; Mo -4.27 -0.31 -6.88; Mo -1.92 -0.01 7.96; Mo 2.81 2.15 7.41; Mo 1.24 4.32 6.88; Mo -2.69 -2.48 -7.41; Mo -1.91 4.32 6.89; Mo -3.49 2.15 7.41; Mo 5.96 3.78 4.73; Mo -5.07 -2.71 6.33; Mo 5.18 4.01 -5.81; Mo -0.34 -2.17 8.50; Mo -1.12 2.40 -8.50; Mo 0.48 0.26 -9.02; Mo 2.03 2.40 -8.50; Mo 4.38 -0.01 7.97; Mo 0.45 4.56 -7.96; Mo 2.81 -2.17 8.50; Mo 4.39 4.33 6.89; Mo -2.67 0.26 -9.02; Mo -3.50 -2.17 8.50; Mo 3.63 0.26 -9.02; Mo -5.84 -2.48 -7.41; Mo -1.10 -1.94 -9.55; Mo 3.60 4.56 -7.97; Mo 2.06 -1.95 -9.55; Mo 1.27 2.67 9.55; Mo 1.26 -4.32 9.02; Mo -1.88 2.66 9.55; Mo -1.89 -4.32 9.02; Mo -0.40 0.54 10.16; Mo 5.18 2.40 -8.49; Mo 2.75 0.54 10.15; Mo -4.25 -1.95 -9.55; Mo -3.55 0.54 10.15; Mo 1.17 -1.65 10.61; Mo 4.42 2.67 9.55; Mo -1.98 -1.65 10.61; Mo 0.39 -4.06 -10.15; Mo 0.38 2.93 -10.61; Mo -5.04 -4.32 9.02; Mo -2.76 -4.06 -10.15; Mo -1.02 0.78 -11.24; Mo -2.77 2.93 -10.61; Mo 6.75 4.56 -7.96; Mo 2.13 0.78 -11.24; Mo 3.53 2.93 -10.61; Mo 0.60 -1.35 -11.58; Mo -0.23 -3.81 11.24; Mo -5.13 -1.66 10.61; Mo -2.55 -1.35 -11.58; Mo -4.17 0.78 -11.24; Mo -0.19 3.24 11.58; Mo 3.75 -1.35 -11.58; Mo -3.38 -3.81 11.24; Mo 2.96 3.24 11.58; Mo -5.91 -4.06 -10.15; Mo 0.93 1.00 12.54; Mo -0.60 -1.20 12.66; Mo -2.22 1.00 12.54; Mo 2.55 -1.20 12.66; Mo -1.43 -3.59 -12.53; Mo 1.72 -3.59 -12.53; Mo -1.38 3.39 -12.66; Mo 4.08 1.00 12.54; Mo 1.77 3.39 -12.66; Mo -3.75 -1.20 12.66; Mo 6.11 3.24 11.58; Mo -6.53 -3.81 11.24; Mo -4.58 -3.59 -12.53; Mo 4.92 3.39 -12.66"}, "run_times": ["relaxations with the learned potential PET-MAD, which propose the guest's sites, 4 runs (128 to 144 atoms): 80 to 200 s each on 16 vCPUs (AMD EPYC).", "r²SCAN relaxation, 3 runs (128 to 129 atoms): 215 to 326 s each on 8 vCPUs (AMD EPYC).", "r²SCAN relaxation, in which at least one calculation stopped for want of memory: 594 s on 8 vCPUs (AMD EPYC).", "r²SCAN relaxation, 20 runs (129 to 145 atoms): 245 to 1,248 s each on 16 vCPUs (AMD EPYC, Intel Xeon).", "r²SCAN single point, with a search for lower electronic states, in the DFT code, 10 runs (128 to 145 atoms): 343 to 2,265 s each on 16 vCPUs (AMD EPYC, Intel Xeon).", "PBEsol stresses of the perfect crystal, for its lattice, in the DFT code (1 atoms): 5 s on 16 vCPUs (AMD EPYC).", "PBEsol single point, with a search for lower electronic states, in the DFT code, 2 runs (128 atoms): 33 to 34 s each on one H200.", "RPBE stresses of the perfect crystal, for its lattice, in the DFT code (1 atoms): 4 s on 16 vCPUs (AMD EPYC).", "RPBE single point, with a search for lower electronic states, in the DFT code, 2 runs (128 atoms): 18 to 21 s each on one H200.", "PBEsol single point, with a search for lower electronic states, in the DFT code, 2 runs (144 to 145 atoms): 663 to 1,545 s each on 16 vCPUs (AMD EPYC, Intel Xeon).", "RPBE single point, with a search for lower electronic states, in the DFT code, 2 runs (144 to 145 atoms): 648 to 2,079 s each on 16 vCPUs (AMD EPYC, Intel Xeon).", "r²SCAN relaxation, 4 runs (143 to 145 atoms): 19 to 29 s each on one H100.", "r²SCAN single point, with a search for lower electronic states, in the DFT code, in which at least one calculation stopped for want of memory: 222 s on 16 vCPUs (Intel Xeon).", "r²SCAN single point, with a search for lower electronic states, in the DFT code, 4 runs (144 to 145 atoms): 116 to 142 s each on one H100.", "PBEsol single point, with a search for lower electronic states, in the DFT code, 3 runs (144 to 145 atoms): 45 to 55 s each on one H100.", "RPBE single point, with a search for lower electronic states, in the DFT code, 3 runs (144 to 145 atoms): 55 to 66 s each on one H100."]}